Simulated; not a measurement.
{"material": "I4₁/amd Sn(100) on P6₃mc AlN(10-10)", "family": "metals on semiconductors and insulators", "design": {"substrate": "AlN", "film": "Sn", "fit": 1}, "method": "One abrupt interface between two stoichiometric slabs in vacuum, at 0 K, with the film strained to the substrate. Indices are on the axes of each space group's standard setting. Each crystal was relaxed beforehand in r²SCAN+rVV10 in VASP. The learned potential PET-MAD ranked its faces and endings, and with D3 chose the arrangement, and but for magnetic metals and some other magnets set the film's thinning and inner displacements and each slab's far face, which DFT holds as they are. r²SCAN+rVV10 in our DFT code (PAW, 480 eV, dipole correction) relaxed up to 6 Å on each side of the interface, and the same atoms of each slab alone, for up to three pairs of endings. The values are those of the pair with the highest work of separation less the cost of its two cuts, which is the potential's less what the bare slabs gain in DFT. Band edges are those of the unstrained bulk crystals in HSE06, plus any spin–orbit shift from r²SCAN in VASP, lined up by the atoms' potentials in each slab's middle, and followed to the interface along any field there.", "check_against_measurements": {"summary": "The barriers were compared with published measurements on 249 pairs, whatever face was measured and with a pair's two barriers related by its measured gap, and were 0.45 eV off for electrons and 0.53 for holes (root mean square), with the largest misses on wide gaps. Their differences between two substrates under one metal beat predicting none, though for electrons only narrowly without the gaps of over 5 eV, but those between two metals on one substrate didn't: they were 0.44 eV off against 0.38, though 70% of those measured at 0.2 eV or more had the right sign. The works were compared with those of 62 pairs, mostly from liquid drops on ceramics or glass and then raised by 28% (the median by which the solid metals' calculated surface energies exceed their liquids' measured surface tensions), and were 0.76 J/m² too high on average, most of all on nitrides, SiC and diamond, and their differences were worse than predicting none (1.04 against 0.54 J/m²). The dipole is unchecked. Where two metals' barriers were calculated to differ by 0.65 eV or more, the measured difference was typically a third of that, so a ranking of metals is the calculation's, and may not hold in real contacts. The 25 electron barriers that were calculated at 0.6 eV or less, with 1.5 eV or more for holes, were 0.5 eV too low on average. About a fifth of the library was added after this comparison: most of its magnets, ordered alloys and semimetals, every crystal of over 24 atoms, and those with Pr, Nd or a noble gas. Eleven electron barriers with those metals, seven of them Cr's, were then 0.77 eV off, or 0.43 without Cr on BN, which was 2.2 eV too low. Three more were stopped unfinished.", "properties": {"electron barrier": {"bar": "missed, with an error in a change of substrate of 0.63 eV, against a bar of 0.40 and 1.31 for predicting no change", "least_change_taken_as_resolved": "0.65 eV"}, "hole barrier": {"bar": "missed, with an error in a change of substrate of 0.80 eV, against a bar of 0.40 and 1.71 for predicting no change", "least_change_taken_as_resolved": "0.8 eV"}}, "failed": {"a barrier's change between two metals on one substrate": "an error of 0.44 eV, against a bar of 0.40 and 0.38 for predicting no change", "work of separation": "an error in a change of 1.04 J/m², against a bar of 0.45 and 0.54 for predicting no change"}}, "known_limit": "Against measurements of liquid metals on crystals with a gap, this method's works of separation did worse than predicting no change. They are those of ideal, clean faces, and can be many times the measured ones, above all on diamond, SiC and nitrides.", "warnings": ["Nothing tests whether the two crystals would react, or whether this interface could be grown. Other faces, endings or oxygen contents can give very different values."], "substrate": {"formula": "AlN", "space_group": "P6_3mc", "lattice_lengths_A": [3.102, 3.102, 4.972], "face": "(10-10)", "cells_in_the_ending": 1, "outer_planes_before_relaxing": "AlN, AlN at 0.9 Å, AlN at 2.7 Å", "hse06_gap_eV": 5.64, "r2scan_rvv10_gap_without_spin_orbit_coupling_eV": 4.88, "spin_orbit_coupling_included": false, "bare_ionisation_energy_eV": 6.85, "bare_electron_affinity_eV": 1.21}, "film": {"formula": "Sn", "space_group": "I4_1/amd", "lattice_lengths_A": [5.836, 5.836, 3.185], "face": "(100)", "cells_in_the_ending": 1, "outer_planes_before_relaxing": "Sn₂, Sn₂ at 2.9 Å", "note": "The lattice lengths are the unstrained crystal's, and the bare levels the strained film's.", "bare_work_function_eV": 3.97}, "fit": "6 cells of Sn(100) on 7 of AlN(10-10), with [010] along [1-21-3], in 107.9 Å² and 244 atoms; the film is strained by +0.5% and −3.7% in the plane and +1.2% along its normal", "values": {"electron_barrier_eV": 2.47, "hole_barrier_eV": 3.17, "work_of_separation_J_per_m2": 1.13, "shortest_distance_across_A": 2.25, "interface_dipole_eV": 0.29}, "standard_errors": {}, "definitions": {"electron_barrier_eV": "The substrate's conduction edge less the Fermi level.", "hole_barrier_eV": "The Fermi level less the substrate's valence edge.", "work_of_separation_J_per_m2": "The energy to part the interface into two relaxed slabs, with the film still strained.", "shortest_distance_across_A": "The shortest distance between an atom of the substrate and one of the film.", "interface_dipole_eV": "How far joining raises the film's levels against the substrate's, from where a common vacuum level puts them."}, "search": ["the learned potential PET-MAD, with D3's dispersion, relaxed 32 placings, and has a work of separation of 1.26 J/m² for this one", "AlN ends, before relaxing and in one cell of its face, in AlN, AlN at 0.9 Å, AlN at 2.7 Å", "Sn ends, before relaxing and in one cell of its face, in Sn₂, Sn₂ at 2.9 Å"], "other_endings": [], "bonding": "shortest distance across 2.25 Å (Sn–N, the film's atom first); contacts within 1.17 times their covalent radii and 0.7 Å of both atoms' shortest: Sn–N 5.6 per nm² at 2.25–2.34 Å, Sn–Al 6.5 per nm² at 2.74–3.02 Å", "structure": {"cell_A": [[3.102, 4.972, 0.0], [-15.508, 9.944, 0.0], [0.0, 0.0, 43.2]], "symbols": "Al N Al N Al N Al N Al N Al N Al N Al N Al N Al N Al N Al N Al N Al N Al N Al N Al N Al N Al N Al N Al N Al N Al N Al N Al N Al N Al N Al N Al N Al N Al N Al N Al N Al N Al N Al N Al N Al N Al N Al N Al N Al N Al N Al N Al N Al N Al N Al N Al N Al N Al N Al N Al N Al N Al N Al N Al N Al N Al N Al N Al N Al N Al N Al N Al N Al N Al N Al N Al N Al N Al N Al N Al N Al N Al N Al N Al N Al N Al N Al N Al N Al N Al N Al N Al N Al N Al N Al N Al N Al N Al N Al N Al N Al N Al N Al N Al N Al N Sn Sn Sn Sn Sn Sn Sn Sn Sn Sn Sn Sn Sn Sn Sn Sn Sn Sn Sn Sn Sn Sn Sn Sn Sn Sn Sn Sn Sn Sn Sn Sn Sn Sn Sn Sn Sn Sn Sn Sn Sn Sn Sn Sn Sn Sn Sn Sn", "substrate_atoms": 196, "positions_from_the_learned_potential_A": [[-12.41, 9.81, 7.69], [-12.41, 8.06, 7.49], [-10.86, 12.45, 8.26], [-10.86, 10.55, 8.32], [-13.96, 9.92, 10.17], [-10.86, 13.01, 10.13], [-12.41, 12.43, 11.01], [-12.41, 10.53, 11.02], [-12.41, 9.94, 12.81], [-12.41, 8.04, 12.81], [-10.86, 12.42, 13.71], [-10.86, 10.52, 13.71], [-13.96, 9.94, 15.5], [-10.86, 13.01, 15.5], [-12.41, 12.42, 16.39], [-12.41, 10.52, 16.39], [-12.41, 9.94, 18.18], [-12.41, 8.04, 18.18], [-10.86, 12.42, 19.08], [-10.86, 10.52, 19.08], [-13.95, 9.93, 20.85], [-10.86, 13.01, 20.88], [-12.41, 12.41, 21.73], [-12.4, 10.52, 21.75], [-12.38, 9.94, 23.53], [-12.37, 8.05, 23.54], [-10.84, 12.43, 24.32], [-10.86, 10.58, 24.4], [-9.31, 9.81, 7.69], [-9.31, 8.06, 7.49], [-10.86, 7.48, 8.26], [-7.76, 10.55, 8.32], [-10.86, 9.92, 10.17], [-10.86, 8.04, 10.13], [-9.31, 12.43, 11.01], [-9.31, 10.53, 11.02], [-9.3, 9.94, 12.81], [-9.3, 8.04, 12.81], [-10.86, 7.45, 13.71], [-7.75, 10.52, 13.71], [-10.86, 9.94, 15.5], [-10.86, 8.04, 15.5], [-9.3, 12.42, 16.39], [-9.3, 10.52, 16.39], [-9.3, 9.94, 18.18], [-9.3, 8.04, 18.18], [-10.86, 7.45, 19.08], [-7.75, 10.52, 19.08], [-10.85, 9.94, 20.85], [-10.85, 8.04, 20.87], [-9.3, 12.41, 21.73], [-9.31, 10.52, 21.76], [-9.33, 9.94, 23.54], [-9.31, 8.05, 23.55], [-10.85, 7.41, 24.4], [-7.79, 10.51, 24.41], [-6.21, 4.84, 7.69], [-3.1, 8.06, 7.49], [-4.65, 7.48, 8.26], [-4.65, 5.58, 8.32], [-4.65, 9.92, 10.17], [-4.65, 8.04, 10.13], [-6.2, 7.46, 11.01], [-6.2, 5.56, 11.02], [-6.2, 4.96, 12.81], [-3.1, 8.04, 12.81], [-4.65, 7.45, 13.71], [-4.65, 5.55, 13.71], [-4.65, 9.94, 15.5], [-4.65, 8.04, 15.5], [-6.2, 7.45, 16.39], [-6.2, 5.55, 16.39], [-6.2, 4.96, 18.18], [-3.1, 8.04, 18.18], [-4.65, 7.45, 19.08], [-4.65, 5.55, 19.08], [-4.66, 9.94, 20.86], [-4.65, 8.04, 20.88], [-6.2, 7.44, 21.73], [-6.21, 5.54, 21.78], [-6.23, 4.96, 23.57], [-3.11, 8.03, 23.62], [-4.68, 7.4, 24.43], [-4.67, 5.54, 24.42], [-6.21, 9.81, 7.69], [-6.2, 8.06, 7.49], [-7.75, 7.48, 8.26], [-7.76, 5.58, 8.32], [-7.76, 9.92, 10.17], [-7.76, 8.04, 10.13], [-9.31, 7.46, 11.01], [-6.2, 10.53, 11.02], [-6.2, 9.94, 12.81], [-6.2, 8.04, 12.81], [-7.75, 7.45, 13.71], [-7.75, 5.55, 13.71], [-7.75, 9.94, 15.5], [-7.75, 8.04, 15.5], [-9.3, 7.45, 16.39], [-6.2, 10.52, 16.39], [-6.2, 9.94, 18.18], [-6.2, 8.04, 18.18], [-7.75, 7.45, 19.08], [-7.75, 5.55, 19.08], [-7.75, 9.94, 20.86], [-7.75, 8.04, 20.88], [-9.31, 7.44, 21.73], [-6.2, 10.53, 21.77], [-6.21, 9.95, 23.56], [-6.19, 8.06, 23.54], [-7.75, 7.46, 24.33], [-7.77, 5.62, 24.42], [-3.1, 4.84, 7.69], [-3.1, 3.09, 7.49], [-1.55, 7.48, 8.26], [-1.55, 5.58, 8.32], [-4.65, 4.95, 10.17], [-4.65, 3.06, 10.13], [-3.1, 7.46, 11.01], [-3.1, 5.56, 11.02], [-3.1, 4.96, 12.81], [-3.1, 3.07, 12.81], [-1.55, 7.45, 13.71], [-1.55, 5.55, 13.71], [-4.65, 4.96, 15.5], [-4.65, 3.07, 15.5], [-3.1, 7.45, 16.39], [-3.1, 5.55, 16.39], [-3.1, 4.96, 18.18], [-3.1, 3.07, 18.18], [-1.55, 7.45, 19.08], [-1.55, 5.55, 19.08], [-4.65, 4.97, 20.87], [-4.66, 3.07, 20.89], [-3.1, 7.44, 21.76], [-3.1, 5.55, 21.78], [-3.1, 4.96, 23.57], [-3.11, 3.08, 23.54], [-1.53, 7.41, 24.42], [-1.52, 5.54, 24.42], [-12.41, 14.78, 7.69], [-12.41, 13.03, 7.49], [1.55, 2.5, 8.26], [-13.96, 10.55, 8.32], [1.55, 4.95, 10.17], [1.55, 3.06, 10.13], [-0.0, 2.49, 11.01], [-0.0, 0.59, 11.02], [-12.41, 14.91, 12.81], [-12.41, 13.01, 12.81], [-13.96, 12.42, 13.71], [-13.96, 10.52, 13.71], [1.55, 4.96, 15.5], [1.55, 3.07, 15.5], [0.0, 2.48, 16.39], [0.0, 0.58, 16.39], [-12.41, 14.91, 18.18], [-12.41, 13.01, 18.18], [-13.96, 12.42, 19.08], [-13.96, 10.52, 19.08], [1.56, 4.96, 20.85], [1.55, 3.07, 20.88], [0.01, 2.47, 21.75], [0.0, 0.58, 21.76], [-12.39, 14.89, 23.53], [-12.44, 13.01, 23.56], [-13.95, 12.32, 24.42], [-13.94, 10.47, 24.41], [-0.0, 4.84, 7.69], [-0.0, 3.09, 7.49], [-1.55, 2.5, 8.26], [1.55, 5.58, 8.32], [-1.55, 4.95, 10.17], [-1.55, 3.06, 10.13], [-3.1, 2.49, 11.01], [-0.0, 5.56, 11.02], [-0.0, 4.96, 12.81], [-0.0, 3.07, 12.81], [-1.55, 2.48, 13.71], [1.55, 5.55, 13.71], [-1.55, 4.96, 15.5], [-1.55, 3.07, 15.5], [-3.1, 2.48, 16.39], [0.0, 5.55, 16.39], [-0.0, 4.96, 18.18], [-0.0, 3.07, 18.18], [-1.55, 2.48, 19.08], [1.55, 5.55, 19.08], [-1.55, 4.97, 20.86], [-1.55, 3.07, 20.88], [-3.1, 2.47, 21.73], [0.01, 5.55, 21.77], [0.04, 4.96, 23.55], [0.02, 3.07, 23.59], [-1.56, 2.46, 24.36], [1.6, 5.58, 24.41], [-6.09, 4.55, 35.71], [-2.57, 5.77, 35.7], [-3.3, 6.25, 32.81], [-5.35, 4.08, 32.81], [-6.1, 4.56, 29.91], [-2.43, 5.71, 30.01], [-3.06, 7.09, 27.42], [-4.92, 4.92, 26.54], [-8.67, 6.21, 35.71], [-5.15, 7.42, 35.7], [-5.88, 7.91, 32.81], [-7.94, 5.73, 32.81], [-8.69, 6.28, 29.93], [-5.17, 7.43, 29.84], [-5.96, 8.0, 26.99], [-7.85, 5.67, 26.71], [-11.26, 7.87, 35.71], [-7.74, 9.08, 35.7], [-8.47, 9.56, 32.81], [-10.52, 7.39, 32.81], [-11.32, 7.96, 29.81], [-7.71, 9.13, 29.92], [-8.1, 10.01, 26.57], [-10.25, 7.8, 27.09], [-13.84, 9.53, 35.71], [-10.32, 10.74, 35.7], [-11.05, 11.22, 32.81], [-13.11, 9.05, 32.81], [-13.9, 9.52, 29.69], [-10.25, 10.76, 29.95], [-11.09, 10.81, 26.69], [-13.76, 9.37, 26.49], [-0.92, 1.24, 35.71], [-12.91, 12.4, 35.7], [-13.64, 12.88, 32.81], [-0.18, 0.76, 32.81], [-0.96, 1.15, 29.98], [-12.83, 12.31, 29.84], [1.17, 2.62, 27.23], [1.98, 5.37, 26.61], [-3.5, 2.9, 35.71], [0.02, 4.11, 35.7], [-0.72, 4.59, 32.81], [-2.77, 2.42, 32.81], [-3.5, 2.94, 29.86], [0.03, 3.99, 29.81], [-1.16, 4.93, 26.54], [-2.97, 2.72, 27.0]], "relaxed_positions_A": [[-12.41, 9.81, 7.69], [-12.41, 8.06, 7.49], [-10.86, 12.45, 8.26], [-10.86, 10.55, 8.32], [-13.96, 9.92, 10.17], [-10.86, 13.01, 10.13], [-12.41, 12.43, 11.01], [-12.41, 10.53, 11.02], [-12.41, 9.94, 12.81], [-12.41, 8.04, 12.81], [-10.86, 12.42, 13.71], [-10.86, 10.52, 13.71], [-13.96, 9.94, 15.5], [-10.86, 13.01, 15.5], [-12.41, 12.42, 16.39], [-12.41, 10.52, 16.39], [-12.41, 9.94, 18.18], [-12.41, 8.04, 18.18], [-10.86, 12.42, 19.08], [-10.86, 10.52, 19.08], [-13.96, 9.94, 20.87], [-10.86, 13.01, 20.87], [-12.41, 12.41, 21.76], [-12.4, 10.52, 21.75], [-12.39, 9.95, 23.56], [-12.37, 8.06, 23.54], [-10.85, 12.46, 24.37], [-10.87, 10.6, 24.41], [-9.31, 9.81, 7.69], [-9.31, 8.06, 7.49], [-10.86, 7.48, 8.26], [-7.76, 10.55, 8.32], [-10.86, 9.92, 10.17], [-10.86, 8.04, 10.13], [-9.31, 12.43, 11.01], [-9.31, 10.53, 11.02], [-9.3, 9.94, 12.81], [-9.3, 8.04, 12.81], [-10.86, 7.45, 13.71], [-7.75, 10.52, 13.71], [-10.86, 9.94, 15.5], [-10.86, 8.04, 15.5], [-9.3, 12.42, 16.39], [-9.3, 10.52, 16.39], [-9.3, 9.94, 18.18], [-9.3, 8.04, 18.18], [-10.86, 7.45, 19.08], [-7.75, 10.52, 19.08], [-10.86, 9.94, 20.87], [-10.85, 8.04, 20.86], [-9.3, 12.42, 21.75], [-9.31, 10.52, 21.76], [-9.34, 9.95, 23.56], [-9.32, 8.06, 23.55], [-10.86, 7.41, 24.43], [-7.79, 10.51, 24.4], [-6.21, 4.84, 7.69], [-3.1, 8.06, 7.49], [-4.65, 7.48, 8.26], [-4.65, 5.58, 8.32], [-4.65, 9.92, 10.17], [-4.65, 8.04, 10.13], [-6.2, 7.46, 11.01], [-6.2, 5.56, 11.02], [-6.2, 4.96, 12.81], [-3.1, 8.04, 12.81], [-4.65, 7.45, 13.71], [-4.65, 5.55, 13.71], [-4.65, 9.94, 15.5], [-4.65, 8.04, 15.5], [-6.2, 7.45, 16.39], [-6.2, 5.55, 16.39], [-6.2, 4.96, 18.18], [-3.1, 8.04, 18.18], [-4.65, 7.45, 19.08], [-4.65, 5.55, 19.08], [-4.66, 9.94, 20.88], [-4.65, 8.04, 20.88], [-6.2, 7.44, 21.75], [-6.21, 5.55, 21.78], [-6.23, 4.98, 23.59], [-3.11, 8.05, 23.62], [-4.68, 7.42, 24.47], [-4.67, 5.56, 24.41], [-6.21, 9.81, 7.69], [-6.2, 8.06, 7.49], [-7.75, 7.48, 8.26], [-7.76, 5.58, 8.32], [-7.76, 9.92, 10.17], [-7.76, 8.04, 10.13], [-9.31, 7.46, 11.01], [-6.2, 10.53, 11.02], [-6.2, 9.94, 12.81], [-6.2, 8.04, 12.81], [-7.75, 7.45, 13.71], [-7.75, 5.55, 13.71], [-7.75, 9.94, 15.5], [-7.75, 8.04, 15.5], [-9.3, 7.45, 16.39], [-6.2, 10.52, 16.39], [-6.2, 9.94, 18.18], [-6.2, 8.04, 18.18], [-7.75, 7.45, 19.08], [-7.75, 5.55, 19.08], [-7.75, 9.94, 20.88], [-7.75, 8.04, 20.87], [-9.31, 7.45, 21.76], [-6.2, 10.53, 21.77], [-6.21, 9.96, 23.59], [-6.19, 8.07, 23.53], [-7.75, 7.48, 24.38], [-7.78, 5.63, 24.44], [-3.1, 4.84, 7.69], [-3.1, 3.09, 7.49], [-1.55, 7.48, 8.26], [-1.55, 5.58, 8.32], [-4.65, 4.95, 10.17], [-4.65, 3.06, 10.13], [-3.1, 7.46, 11.01], [-3.1, 5.56, 11.02], [-3.1, 4.96, 12.81], [-3.1, 3.07, 12.81], [-1.55, 7.45, 13.71], [-1.55, 5.55, 13.71], [-4.65, 4.96, 15.5], [-4.65, 3.07, 15.5], [-3.1, 7.45, 16.39], [-3.1, 5.55, 16.39], [-3.1, 4.96, 18.18], [-3.1, 3.07, 18.18], [-1.55, 7.45, 19.08], [-1.55, 5.55, 19.08], [-4.65, 4.97, 20.88], [-4.66, 3.07, 20.88], [-3.1, 7.45, 21.79], [-3.1, 5.56, 21.78], [-3.09, 4.97, 23.59], [-3.11, 3.09, 23.53], [-1.52, 7.43, 24.45], [-1.52, 5.56, 24.44], [-12.41, 14.78, 7.69], [-12.41, 13.03, 7.49], [1.55, 2.5, 8.26], [-13.96, 10.55, 8.32], [1.55, 4.95, 10.17], [1.55, 3.06, 10.13], [-0.0, 2.49, 11.01], [-0.0, 0.59, 11.02], [-12.41, 14.91, 12.81], [-12.41, 13.01, 12.81], [-13.96, 12.42, 13.71], [-13.96, 10.52, 13.71], [1.55, 4.96, 15.5], [1.55, 3.07, 15.5], [0.0, 2.48, 16.39], [0.0, 0.58, 16.39], [-12.41, 14.91, 18.18], [-12.41, 13.01, 18.18], [-13.96, 12.42, 19.08], [-13.96, 10.52, 19.08], [1.55, 4.96, 20.87], [1.55, 3.07, 20.87], [0.0, 2.47, 21.77], [-0.0, 0.58, 21.76], [-12.4, 14.9, 23.56], [-12.44, 13.01, 23.56], [-13.96, 12.33, 24.44], [-13.94, 10.49, 24.38], [-0.0, 4.84, 7.69], [-0.0, 3.09, 7.49], [-1.55, 2.5, 8.26], [1.55, 5.58, 8.32], [-1.55, 4.95, 10.17], [-1.55, 3.06, 10.13], [-3.1, 2.49, 11.01], [-0.0, 5.56, 11.02], [0.0, 4.96, 12.81], [0.0, 3.07, 12.81], [-1.55, 2.48, 13.71], [1.55, 5.55, 13.71], [-1.55, 4.96, 15.5], [-1.55, 3.07, 15.5], [-3.1, 2.48, 16.39], [0.0, 5.55, 16.39], [0.0, 4.96, 18.18], [0.0, 3.07, 18.18], [-1.55, 2.48, 19.08], [1.55, 5.55, 19.08], [-1.55, 4.97, 20.88], [-1.55, 3.07, 20.87], [-3.1, 2.47, 21.75], [0.01, 5.55, 21.78], [0.04, 4.96, 23.59], [0.0, 3.08, 23.59], [-1.57, 2.46, 24.39], [1.59, 5.59, 24.43], [-6.12, 4.54, 35.66], [-2.6, 5.75, 35.65], [-3.33, 6.23, 32.76], [-5.39, 4.06, 32.76], [-6.16, 4.53, 29.85], [-2.39, 5.67, 29.99], [-3.09, 7.21, 27.43], [-4.85, 4.93, 26.57], [-8.71, 6.19, 35.66], [-5.19, 7.41, 35.65], [-5.92, 7.89, 32.76], [-7.97, 5.72, 32.76], [-8.75, 6.25, 29.91], [-5.13, 7.33, 29.84], [-6.03, 7.99, 26.97], [-7.86, 5.65, 26.77], [-11.29, 7.85, 35.66], [-7.77, 9.06, 35.65], [-8.5, 9.55, 32.76], [-10.56, 7.37, 32.76], [-11.36, 7.97, 29.78], [-7.68, 9.05, 29.77], [-8.17, 9.98, 26.63], [-10.26, 7.72, 27.09], [-13.88, 9.51, 35.66], [-10.36, 10.72, 35.65], [-11.09, 11.2, 32.76], [-13.14, 9.03, 32.76], [-13.94, 9.53, 29.67], [-10.18, 10.69, 29.9], [-11.17, 10.68, 26.71], [-13.78, 9.24, 26.56], [-0.95, 1.22, 35.66], [-12.94, 12.38, 35.65], [-13.67, 12.86, 32.76], [-0.22, 0.74, 32.76], [-0.97, 1.18, 29.88], [-12.76, 12.26, 29.78], [1.24, 2.63, 27.22], [2.09, 5.39, 26.71], [-3.54, 2.88, 35.66], [-0.02, 4.09, 35.65], [-0.75, 4.57, 32.76], [-2.8, 2.4, 32.76], [-3.53, 2.96, 29.76], [0.11, 3.95, 29.81], [-1.14, 5.03, 26.64], [-2.88, 2.74, 26.94]], "largest_force_eV_per_A": 0.048}, "run_times": ["structure search with the learned potential PET-MAD and D3 (244 atoms): 589 s on 16 vCPUs (AMD EPYC).", "r²SCAN+rVV10 potentials and edges of a bulk crystal in our DFT code (4 atoms): 4 s on 16 vCPUs (AMD EPYC).", "HSE06 band edges of a bulk crystal in our DFT code (4 atoms): 8 s on 16 vCPUs (Intel Xeon).", "r²SCAN+rVV10 relaxation of a slab in our DFT code, 3 runs (48 to 244 atoms): 120 to 2,368 s each on 16 vCPUs (AMD EPYC, Intel Xeon).", "r²SCAN+rVV10 single point of a slab in our DFT code, 3 runs (48 to 244 atoms): 38 to 394 s each on 16 vCPUs (AMD EPYC)."]}